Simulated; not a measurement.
{"formula": "La3In4Si", "space_group": "I4/mcm", "property": "orbital make-up of the electronic states", "method": {"name": "r²SCAN, with Löwdin's projections of the states", "program": "our DFT code", "known_error": "In our tests on 61 crystals, our DFT code and VASP agreed within 0.05 eV on a centre and 1 point on a share nine times in ten, but another choice of orbitals often changes a share by 10 to 60% of itself, and typically moves a centre by 0.1 eV, or by 0.3 for an early metal's d and 0.7 for a metal's p."}, "notes": ["Our DFT code projects the states on free atoms' orbitals, made orthogonal by Löwdin's method, and our own script averages over energy, so counts and shares are approximate.", "A shell's centre is the mean energy of the middle 80% of its filled states, over all its element's atoms, and its marks are the means around their 10% and 90% points. Its count includes its share of the bonds, so a formally empty shell has one too.", "Energies are from the Fermi level, and states are counted down to −12 eV, or −17 for La 5d, In 5s, In 5p and Si 3p. A shell may have gaps between its marks, so its centre is a mean and needn't be a level. Weight in a distant band can pull a mark far out, and the centre too.", "Densities of states are of both spins, and are converged to about 5%, except beside narrow peaks and in dips. Those at the Fermi level are averaged over about 0.1 eV, so beside a steep edge they take in its tail.", "The rest of the states lies in shells that aren't named, such as most elements' outer s, or in no orbital, as between the atoms. Most metals' empty p shells aren't projected on, so their neighbours' counts and shares take in part of that weight.", "The d shell of La is wide enough to take in part of the neighbours' states, so its weight in the filled states and at the Fermi level can be too high.", "The f shell of La is empty in the free atom, so its count is mixed in from other states, and its weight in the filled states and at the Fermi level depends much on the projection.", "These states are calculated without spin–orbit coupling, which would split In 5p."], "values": {"filled_shells": {"La 5d": {"electrons_per_atom": 2.2, "centre_eV": -1.65, "lower_mark_eV": -5.6, "upper_mark_eV": -0.3}, "La 4f": {"electrons_per_atom": 0.1, "centre_eV": -1.02, "lower_mark_eV": -3.9, "upper_mark_eV": -0.1}, "In 5s": {"electrons_per_atom": 1.1, "centre_eV": -5.2, "lower_mark_eV": -7.6, "upper_mark_eV": -2.6}, "In 5p": {"electrons_per_atom": 2.0, "centre_eV": -1.98, "lower_mark_eV": -6.2, "upper_mark_eV": -0.4}, "Si 3p": {"electrons_per_atom": 2.7, "centre_eV": -1.25, "lower_mark_eV": -2.7, "upper_mark_eV": -0.3}}, "states_at_the_fermi_level_per_eV_per_atom": 0.7, "mean_states_per_eV_per_atom_in_ranges_from_the_fermi_level": {"−1.5 to 0 eV": 0.92, "−0.3 to 0 eV": 0.71, "0 to 0.3 eV": 0.48, "0 to 1.5 eV": 0.47}, "shares_at_the_fermi_level_percent": {"La 5d": 42, "In 5p": 30, "Si 3p": 16, "La 4f": 6, "In 5s": 3, "the rest": 3}, "states_at_the_fermi_level_per_eV_per_atom_of_its_element": {"La 5d": 0.79, "La 4f": 0.11, "In 5s": 0.035, "In 5p": 0.43, "Si 3p": 0.9}}, "structure": {"cell": {"a": 8.668, "c": 12.142}, "sites": [["La", "4a", 0, 0, 0.25], ["La", "8h", 0.1665, 0.6665, 0], ["In", "16l", 0.1422, 0.6422, 0.3152], ["Si", "4c", 0, 0, 0]], "relaxed_in": "r²SCAN", "starting_structure": "a guess, made by putting other elements into another crystal's structure, and relaxing or resizing it with learned potentials"}, "ground_state": {"method": "r²SCAN", "program": "our DFT code", "energy_above_hull_meV_per_atom": 40, "magnetic_order": "none"}, "notes_on_the_results": {"notes": ["Within 1.5 eV of the Fermi level the density of states, per eV and atom and averaged over about 0.1 eV, is highest (1.25) at −0.95 eV. It stays above half of that from −1.43 to +0.08 eV. Within 1.5 eV of the Fermi level it is lowest (0.16) at +0.85 eV."]}, "run_times": {"this_property": ["Our DFT code, r²SCAN single point with density of states (16 atoms, 6×6×6 k-mesh, 11×11×11 k-mesh for the density of states): 89 s on 16 vCPUs (Intel Xeon)."]}}